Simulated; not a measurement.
{"reaction": "TaHCp2 + CH4 → TaH2(CH3)Cp2", "what": "Oxidative addition in the gas: the metal inserts into the C–H bond of CH4.", "abbreviations": {"Cp": "cyclopentadienyl, C5H5"}, "about": "One reaction of two uncharged molecules in the gas. The first is a precursor for atomic layer or chemical vapour deposition, a fragment of one or the product of its earlier exchanges, and the other a co-reactant, etchant, by-product or radical that it may meet. Such reactions run where doses overlap, and are only analogues of those on a surface. The reaction was listed by rule, so the same pair may react faster in another way, and its molecules may never have been made. Each is taken as a monomer, though some, such as BH3 and many of Al's, dimerise. Formulas show which atoms are joined, and no multiple bonds.", "method": {"program": "PySCF 2.15.1, in Gaussian basis sets with density fitting. Elements beyond Kr have scalar-relativistic core potentials, and lighter ones no relativity.", "search": "The learned potential OrbMol-v2 searched each molecule's shapes, conformers and spins. It sought the path from random guesses with the bonds half made, and by drawing the free molecules together, and followed each saddle down on both sides. Isomers of one complex are taken to interconvert freely.", "structures": "The lowest few forms of each molecule and the lowest path's saddles were relaxed in ωB97X-D3(BJ), in def2-TZVP with def2-SVP on C and H. So were that path's intermediates, and the reactants' complex and the deepest one where the potential binds them by over 34 kJ/mol, in one whole spin. That functional also gave the harmonic vibrations (by finite differences), the dipoles, the Mayer bond orders and the Hirshfeld charges, whose free atoms are spherical, spin-restricted Hartree–Fock ones.", "energies": "Single points on those structures in def2-TZVPD, with no counterpoise correction. ωB97M-V is the main method, and each molecule has the spin that is lowest in it. Open shells are unrestricted, and so is a singlet saddle, pair's complex or molecule with a partly filled d shell, where ωB97X-D3(BJ) finds that lower. Those states were tested for stability only in that functional, from which the others start. The d⁰ molecules of Cr, Ru and Os were tested too, unless a doubt says otherwise, but are taken as open shells only where all four functionals prefer that by 8 kJ/mol or more, since exact exchange favours it. Other singlet molecules are restricted and untested. r²SCAN has no exact exchange, and usually puts barriers too low. Spin–orbit coupling is left out, but for the levels of free O, OH and halogen atoms, which are from separate first-order PBE0 runs in our DFT code.", "thermal_terms": "Ideal gases at 1 bar, of rigid rotors with unscaled harmonic vibrations, each in one conformer. The entropy of modes under about 100 cm⁻¹ is damped by Grimme's formula. All the methods share these terms.", "rates": "Transition-state theory from the free reactants over each saddle, with Eckart's tunnelling. That is in series with their meeting, as hard spheres 5 Å across, and with the products' parting, by detailed balance with such a meeting (or for a single product, with its falling apart at kT/h). They're forward rates, in the limit of high pressure, with any complex in a steady state. An error of 10 kJ/mol changes one eightfold at 300 °C. The shared entropies' error can be tenfold too, and isn't in the spread."}, "known_errors": ["Against measurements on small molecules, ωB97M-V missed three of our five marks. Its reaction enthalpies are off by 7 kJ/mol on average (8%) in 27 cases with no transition metal, which passed, and by 20 (24%) in 14 with one, which missed. Its 16 rates of abstraction are off threefold on average, which passed. Its 12 other rates are off twentyfold, and their changes between like cases by 106%, which missed. The worst are its only two of transition metals: Ti(NMe2)4 with NH3 is ten million times too slow, for no known reason, and Fe(CO)4 with H2, which changes spin, 20,000 times too fast. Its 20 activation energies are off by 7 kJ/mol (42%), which missed. In that order CCSD(T), which lacks that Ti case, is off by 6%, 16%, elevenfold, eightfold and 21%. Four more cases have no calculated rate. Nearly all the rates are of silanes and germanes, and none is of Mo, W, Ru, Rh or Ir, nor of an exchange between centres, a silylation, an addition to an oxo or a transfer of O.", "In 47 random cases with a rate, most of them small, a separate search from other random starts gave one over ten times higher in 1 (2%), by 300,000 times, and over ten times lower in 2.", "DFT refines only the potential's lowest saddle for a stage, unless that fails. "], "molecules": {"TaHCp2": {"spin": "triplet", "other_spins_over_it_kJ_mol": {"singlet, as one determinant that mixes spins (⟨S²⟩ is 1.00 in ωB97M-V), so the pure spin's gap can be twice this": {"ωB97M-V": 24.5, "PW6B95-D3(BJ)": 23.0, "PBE0-D3(BJ)": 22.8, "r²SCAN-D4": 19.1}}, "charges_e": ["Ta +0.24"], "dipole_D": 1.9, "symmetry_number": 2}, "CH4": {"spin": "singlet", "reacting_bonds": ["C–H 1.10 Å, order 1.00"], "dipole_D": 0.0, "symmetry_number": 12}, "TaH2(CH3)Cp2": {"spin": "singlet", "reacting_bonds": ["Ta–C 2.28 Å, order 1.01", "Ta–H 1.76 Å, order 0.91"], "charges_e": ["Ta +0.33"], "dipole_D": 2.97, "symmetry_number": 1}}, "the_parted_bond_in_the_product": "C–H 2.32 Å, order 0.00", "reaction_enthalpy_at_298_K_kJ_mol": {"ωB97M-V": -35.9, "PW6B95-D3(BJ)": -40.1, "PBE0-D3(BJ)": -33.7, "r²SCAN-D4": -33.6, "range": "6.5 kJ/mol, 18% of their mean size", "signs": "agree"}, "of_which_zero_point_kJ_mol": 9.1, "reaction_entropy_at_298_K_J_mol_K": -167.0, "ωB97M-V_reaction_free_energy_at_1_bar_kJ_mol": {"100 °C": 26.2, "200 °C": 42.6, "300 °C": 58.8, "400 °C": 74.8}, "paths": [{"whole_spin": "singlet", "tries": 208, "path": "The lowest found. A lower one may exist.", "stages": [{"saddle_between": "the reactants' complex and the product, by descents on the potential, whose saddle is like this one", "imaginary_mode_cm-1": "946i", "enthalpy_over_the_free_reactants_at_298_K_kJ_mol": {"ωB97M-V": 32.9, "PW6B95-D3(BJ)": 22.8, "PBE0-D3(BJ)": 24.2, "r²SCAN-D4": 26.9, "range": "10.1 kJ/mol, 38% of their mean size", "signs": "agree"}, "of_which_zero_point_kJ_mol": 3.7, "entropy_at_298_K_J_mol_K": -159.1, "parting": ["C–H 1.43 Å, order 0.35"], "forming": ["Ta–C 2.44 Å, order 0.62", "Ta–H 1.76 Å, order 0.57"], "charge_on_the_first_reactants_atoms_e": 0.08, "structure_Å": "Ta 0.00 0.00 0.00; C -1.30 1.90 0.43; H -2.04 2.31 -0.26; C 0.06 2.32 0.57; H 0.57 3.04 -0.07; C 0.64 1.65 1.67; H 1.67 1.75 2.01; C -0.34 0.79 2.22; H -0.20 0.13 3.08; C -1.54 0.94 1.46; H -2.49 0.46 1.67; C 0.72 -2.32 -0.12; H 1.74 -2.62 0.10; C 0.23 -1.92 -1.39; H 0.82 -1.89 -2.31; C -1.16 -1.59 -1.27; H -1.84 -1.36 -2.08; C -1.50 -1.78 0.10; H -2.50 -1.65 0.53; C -0.34 -2.23 0.81; H -0.28 -2.45 1.87; H 1.75 -0.08 0.25; C 0.93 1.07 -1.99; H 1.16 0.31 -2.75; H -0.39 0.75 -1.54; H 1.87 1.42 -1.55; H 0.47 1.92 -2.51"}]}, {"whole_spin": "triplet", "tries": 160, "path": "The lowest found, which DFT didn't confirm whole, so it has no rate. A lower one may exist.", "stages": [{"no_saddle_in_DFT": "The potential has one between the reactants' complex and the product. DFT converged one from it, but its descents didn't reach those minima.", "electronic_energy_of_the_potentials_saddle_over_the_free_reactants_kJ_mol": {"ωB97M-V": 318.2, "PW6B95-D3(BJ)": 304.7, "PBE0-D3(BJ)": 312.1, "r²SCAN-D4": 304.3, "range": "13.9 kJ/mol, 4% of their mean size", "signs": "agree"}}]}], "rates": {"whole_spin": "singlet", "°C": [100, 200, 300, 400], "log10_rate_constant_cm3_per_molecule_and_s": {"ωB97M-V": [-19.1, -18.0, -17.2, -16.7], "PW6B95-D3(BJ)": [-17.6, -16.9, -16.3, -15.9], "PBE0-D3(BJ)": [-17.8, -17.0, -16.5, -16.0], "r²SCAN-D4": [-18.2, -17.3, -16.7, -16.2], "range": [1.5, 1.1, 0.9, 0.8]}, "ωB97M-V_log10_chance_per_collision": [-9.8, -8.8, -8.1, -7.6], "ωB97M-V_limited_at_300_°C_by": "a saddle", "ωB97M-V_tunnelling_factor_at_the_highest_saddle": [1.8, 1.5, 1.3, 1.2]}, "doubts": ["A single product has to lose its energy in collisions, so at a reactor's low pressure the rate can be far lower, or the product may fall apart in another way.", "An open 5d shell has strong spin–orbit coupling, which is left out, and can move these energies by tens of kJ/mol.", "Some of these results are doubtful; see the notes after them."], "notes_on_the_results": {"doubts": ["The rate is the singlet path's, which the reactants in their lowest spins can reach only by a change of spin. That crossing wasn't calculated, and can make it far slower."]}, "run_times": ["search over shapes, conformers and spins, with the learned potential OrbMol-v2, 2 runs (5 to 22 atoms): 9 to 265 s each on 4 vCPUs (AMD EPYC, Intel Xeon).", "ωB97X-D3(BJ) relaxations and vibrations, and single points in four functionals, in PySCF, 2 runs (22 to 27 atoms): 4,363 to 4,456 s each on 8 vCPUs (AMD EPYC, Intel Xeon).", "ωB97X-D3(BJ) relaxations and vibrations, and single points in four functionals, in PySCF (5 atoms): 15 s on 4 vCPUs (AMD EPYC).", "search over shapes, conformers and spins, with the learned potential OrbMol-v2 (27 atoms): 190 s on 16 vCPUs (AMD EPYC).", "search for a reaction's path, with the learned potential OrbMol-v2, 4 runs (27 atoms): 705 to 1,744 s each on 16 vCPUs (AMD EPYC, Intel Xeon).", "ωB97X-D3(BJ) saddle search and vibrations, and single points in four functionals, in PySCF, 2 runs (27 atoms): 2,955 to 49,092 s each on 8 vCPUs (AMD EPYC)."]}